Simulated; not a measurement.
{"series": "Adsorption of MeOH on amorphous Al₂O₃", "what_changes": "how the surface is ended", "about": "These values are gathered from the members' own records, and the series may have further members that aren't given here. A pair of members is compared in the methods that have both. The methods disagree on it if two put it in opposite orders, each by more than any stated margin, and it's otherwise too close to tell if one is within that margin. Signs are counted likewise. A percentage is null where the mean size is within the margin. Agreement between methods doesn't show that they're right.", "quantities": [{"quantity": "adsorption energy, in eV", "methods_and_checks": ["Plane-wave PAW DFT, with one adsorbate in a periodic slab's cell. A learned potential proposed the poses, r²SCAN+rVV10 relaxed the best, and the other functionals took its lowest structure, which they relaxed again on metals and left as it was elsewhere, so another form may be lower in them. Each value is for the lowest structure found in which the adsorbate stays whole, counted from the clean slab and the free adsorbate, and is negative for binding. A member that reacted in every start, or in effect in its lowest structure, is missing. Reactions weren't searched for and no barrier was calculated, so a member with no remark on a lower product may be only metastable too. Members can also differ in their cell, as each one's coverage shows, and unlike surfaces in their slab's thickness and in how fully they're ended."], "members": [{"member": "bare amorphous Al₂O₃", "note": "0.9 per nm²; O bonded to the surface's Al at 1.93 Å; the search also met a lower product of a reaction, at -2.21 eV in r²SCAN+rVV10; its class is unchecked against measurements. ", "r²SCAN+rVV10": -1.51, "rev-vdW-DF2": -1.35, "RPBE-D3": -1.23, "HSE06-D3": -1.42, "ωB97M-V": -1.5}, {"member": "amorphous Al₂O₃ with 7.2 F per nm²", "note": "0.9 per nm²; O bonded to the surface's Al at 1.93 Å; counted from a metastable form of the clean slab; its class is unchecked against measurements", "r²SCAN+rVV10": -1.58, "rev-vdW-DF2": -1.44, "RPBE-D3": -1.34, "HSE06-D3": -1.49, "ωB97M-V": -1.57}, {"member": "amorphous Al₂O₃ with 7.2 OH per nm²", "note": "0.9 per nm²; O bonded to the surface's Al at 1.98 Å; counted from a metastable form of the clean slab; its class is unchecked against measurements", "r²SCAN+rVV10": -1.1, "rev-vdW-DF2": -0.98, "RPBE-D3": -0.9, "HSE06-D3": -1.01, "ωB97M-V": -1.1}], "agreement": {"margin": 0.05, "all methods": {"on_each_member's_sign": {"agree": 3, "disagree": 0}, "on_each_pair's_order": {"agree": 3, "disagree": 0}}, "rev-vdW-DF2 against r²SCAN+rVV10": {"on_each_member's_sign": {"agree": 3, "disagree": 0}, "on_each_pair's_order": {"agree": 3, "disagree": 0}, "mean_difference": 0.14, "mean_absolute_difference_as_percent_of_the_mean_size": 10.0, "mean_absolute_difference_in_changes_between_members_as_percent_of_their_mean_size": 8.3}, "RPBE-D3 against r²SCAN+rVV10": {"on_each_member's_sign": {"agree": 3, "disagree": 0}, "on_each_pair's_order": {"agree": 3, "disagree": 0}, "mean_difference": 0.24, "mean_absolute_difference_as_percent_of_the_mean_size": 17.2, "mean_absolute_difference_in_changes_between_members_as_percent_of_their_mean_size": 16.7}, "HSE06-D3 against r²SCAN+rVV10": {"on_each_member's_sign": {"agree": 3, "disagree": 0}, "on_each_pair's_order": {"agree": 3, "disagree": 0}, "mean_difference": 0.09, "mean_absolute_difference_as_percent_of_the_mean_size": 6.4, "mean_absolute_difference_in_changes_between_members_as_percent_of_their_mean_size": 0.0}, "ωB97M-V against r²SCAN+rVV10": {"on_each_member's_sign": {"agree": 3, "disagree": 0}, "on_each_pair's_order": {"agree": 3, "disagree": 0}, "mean_difference": 0.00667, "mean_absolute_difference_as_percent_of_the_mean_size": 0.5, "mean_absolute_difference_in_changes_between_members_as_percent_of_their_mean_size": 2.1}}}]}